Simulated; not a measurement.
{"formula": "V2MnGe", "space_group": "Ama2", "property": "magnetocrystalline anisotropy and orbital moments", "method": {"name": "r²SCAN with spin–orbit coupling, in the projected form, by second variation, summed by tetrahedra, without the spins' canting", "program": "dft", "known_error": "On 20 ferromagnetic metals in our tests, given their measured structures and orders, it had the measured easy direction for 16 and the anisotropy constant within a factor of two for 10, but another order can reverse its sign. r²SCAN has no unique form for spins that can tilt. On 60 random magnets with small cells, in the DFT code but with smearing, older PAW data and coarser k-meshes, the spin–orbit part in its multicollinear form, which we trust less, differed from the projected form's by a median of 21%, and had the other sign for 6."}, "notes": ["The anisotropy is for 0 K, and includes the dipolar energy. We haven't tested the orbital moments against measurements.", "The remaining notes are on the crystal's structure and ground state.", "r²SCAN can give a metal moments that are too large, or that the real one lacks, and can choose the wrong order."], "values": {"anisotropy_constant_MJ_per_m3": 0.065, "anisotropy_energy_meV_per_magnetic_atom": 0.01, "easy_axis": "a", "hard_axis": "b", "direction_is_clear_of_the_k_point_error": true, "spin_magnetisation_T": 0.19, "orbital_moments_μB": {"spins along a": {"V1": -0.01, "V2": -0.02, "Mn": 0.018}, "spins along c": {"V1": -0.01, "V2": -0.017, "Mn": 0.019}}}, "structure": {"cell": {"a": 4.693, "b": 6.672, "c": 6.641}, "sites": [["V", "4a", 0, 0, 0], ["V", "4b", 0.25, 0.122, 0.3741], ["Mn", "4b", 0.25, 0.3748, 0.1224], ["Ge", "4b", 0.25, 0.2477, 0.749]], "relaxed_in": "r²SCAN", "starting_structure": "a guess, made by putting other elements into another crystal's structure, and relaxing or resizing it with learned potentials"}, "ground_state": {"method": "r²SCAN", "program": "dft", "energy_above_hull_meV_per_atom": 14, "magnetic_order": "ferrimagnetic"}, "notes_on_the_results": {"notes": ["In the calculated order, spins are opposed in all of the Mn–V2 pairs at 2.33 Å and in all at 2.37 Å. An element's sites are numbered as they come in the structure. The real crystal's pattern can be another.", "Spin–orbit coupling is added to the collinear state by second variation. In r²SCAN the spin moments within atomic spheres are V1 −0.18, V2 −1.07, Mn 2.45 μB. The magnetic atoms are taken to be those of V2 and Mn.", "The easiest direction is a. Spins along c cost 0.0105 meV per magnetic atom more, and along b, the hardest, 0.0241. The barrier between the first two is K = 0.065 MJ/m³, to within about 0.025 from the k-points and how they are summed.", "In meV per magnetic atom, the energy along c less that along a is made of −0.0144 from spin–orbit coupling in second variation with smearing, +0.0008 from removing the smearing and +0.0241 from the dipolar fields between the atoms (without a sample's shape). Half the change in each element's spin–orbit energy is V −0.0098, Mn −0.0081, Ge +0.0033. That splits what two elements cause together equally between them, and would add up to the first part if second order were exact.", "Orbital moments are means over a site's atoms, projected on orthogonalised (Löwdin) atomic orbitals, in second variation, and positive where parallel to the atom's spin.", "The anisotropy field 2|K|/M would be 0.85 T and the hardness 1.50, but no field, magnetic hardness or energy product is given as a value where μ₀M is under 0.2 T.", "The dipolar part is summed over the spin density of the run without spin–orbit coupling. It leaves out each atom's field on itself, taking an atom to be all the points that lie nearest to it. With touching spheres as the atoms, it would be +0.0246 meV per magnetic atom, in place of +0.0241.", "In its projected form, r²SCAN sees the spin density only along the direction that is being tested, so a tilt of the spins away from that direction has no exchange field. Symmetry lets the spins cant when they lie along some of these directions. The projected form leaves out the energy of that canting, which can exceed the whole anisotropy, and reverse its sign.", "The finest k-mesh has 3,456 points. The directions' energies are summed on it by tetrahedra, which have no smearing but converge more slowly with the k-mesh. The density, the spin and orbital moments and the elements' shares have a Gaussian smearing of 0.1 eV. The PAW data and the cutoff, of 528 eV, are the defaults of the DFT code."]}, "run_times": {"this_property": ["r²SCAN single point (8 atoms, 432 k-points, spin-polarised): 41 s on 4 vCPUs (Intel Xeon).", "NumPy and SciPy, dipolar sum over the spin density: 4 s on 4 vCPUs (Intel Xeon).", "r²SCAN single point with force-theorem magnetic anisotropy, continued from the converged state (8 atoms, 432 k-points, 3,456-point k-mesh for the non-self-consistent bands, spin-polarised): 5.6 min on 4 vCPUs (Intel Xeon).", "Together these used 26 vCPU-minutes."]}}